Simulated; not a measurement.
{"formula": "Y10Ge3Te3", "space_group": "P-62m", "property": "magnetic ground state among collinear orders", "method": {"name": "r²SCAN", "program": "dft", "known_error": "On metals with no moment on V to Ni or in an f shell in our tests, it told rightly whether a magnet has a net moment or is an antiferromagnet in 4 of 7, gave moments to 7 of 18 that have no magnetic order, and made weak magnets' moments several times too large. Its competing phases and elements may have used any of our builds. Put on one zero, their energies agreed within 0.13 meV per atom in nine of ten, but about one magnetic run in fifty ended in another state."}, "notes": ["The moments are spins alone, and a site's is that within a sphere whose radius is about 0.4 of its atom's shortest bond.", "A label such as Y1 counts that element's sites, in the structure's order.", "The values with spin–orbit coupling rest on a further run, with no atom moved and the spins started along c. All the others leave it out."], "caution": "Some of these results are doubtful; see the notes after them.", "structure": {"cell": {"a": 8.786, "c": 6.249}, "sites": [["Y", "3f", 0.2482, 0, 0], ["Y", "3g", 0.7508, 0, 0.5], ["Y", "4h", "1/3", "2/3", 0.2425], ["Ge", "3f", 0.6146, 0, 0], ["Te", "3g", 0.3896, 0, 0.5]], "relaxed_in": "r²SCAN", "starting_structure": "a guess, made by putting other elements into a known structure and scaling its cell"}, "values": {"magnetic_order": "ferromagnetic", "kind_of_order_is_decided_in_this_method": true, "net_moment_μB_per_formula_unit": 3.06, "magnetisation_T": 0.085, "site_moments_μB": {"Y1": 0.11, "Y2": 0.05, "Y3": 0.28, "Ge": -0.05}, "spin_polarisation_at_fermi_level_percent": -7, "with_spin_orbit": {"sizes_of_spin_moments_μB": {"Y": {"from": 0.05, "to": 0.26}}, "net_spin_moment_μB_per_formula_unit": 2.97}, "without_it_on_the_same_k_points": {"sizes_of_spin_moments_μB": {"Y": {"from": 0.05, "to": 0.26}}, "net_spin_moment_μB_per_formula_unit": 2.97}, "list_of_orders": [{"order": "parallel spins", "energy_meV_per_magnetic_atom": 0}, {"order": "spins opposed in all of the Y3–Y3 pairs at 5.07 Å and all at 6.01 Å (0.2 μB on Y)", "energy_meV_per_magnetic_atom": 3.1}, {"order": "spins opposed in 2/3 of the Y3–Y3 pairs at 5.07 Å and 2/3 at 6.01 Å (0.2 μB on Y)", "energy_meV_per_magnetic_atom": 3.7}, {"order": "spins opposed in 1/3 of the Y3–Y3 pairs at 5.07 Å and 1/3 at 6.01 Å", "energy_meV_per_magnetic_atom": 4.1}]}, "ground_state": {"method": "r²SCAN", "program": "dft", "energy_above_hull_meV_per_atom": 78}, "notes_on_the_results": {"notes": ["By their coarse meshes of k-points, the list's energies can be several meV off.", "The polarisation is averaged over about 0.1 eV, and is negative since it favours the minority spin.", "The pairs that Te bridges at over 140° are Y–Te–Y at 6.01 Å (144°). DFT often gives a metal weak moments that the real one lacks, so this one's may not be real.", "This is the lowest state found from 18 collinear starts. The list's distances and energies, per magnetic atom, are from rougher runs with fewer k-points, on the structure relaxed from parallel spins. With the two compared states relaxed and with the full k-points, the best other state lies 6.9 meV per magnetic atom higher. The list leaves out the state without moments, which lies at +14.6. The atoms that count as magnetic here are 2/5 of the Y."]}}